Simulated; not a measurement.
{"formula": "BaPd5Al2", "space_group": "Immm", "property": "Bader charges", "method": {"name": "r²SCAN, with Bader's analysis of the density", "program": "our DFT code", "known_error": "In our tests on over 100 crystals, our DFT code's and VASP's mean charges of an element differed by 0.01 e in the median, and by about 0.3 e at most, in perchlorates, where our DFT code's match a calculation with all the electrons."}, "notes": ["Sites are numbered by element in the order of the structure's list, and are given only where an element's atoms differ by 0.05 e or more.", "A Bader charge is not an oxidation state: in a salt it's usually smaller, and in an alloy it also counts how the atoms share the space.", "Our own script averages the atoms' charges, and gives any maximum of the density on a bond between two like atoms of a non-metal or metalloid to those atoms.", "Electrons between the atoms, as in an electride, count as an atom's unless the density has a maximum there."], "structure": {"cell": {"a": 4.007, "b": 7.019, "c": 10.517}, "sites": [["Ba", "2a", 0, 0, 0], ["Pd", "2d", 0.5, 0, 0.5], ["Pd", "8l", 0, 0.1951, 0.3474], ["Al", "4j", 0.5, 0, 0.2721]], "relaxed_in": "r²SCAN", "starting_structure": "a guess, made by putting other elements into a known structure and scaling its cell"}, "values": {"mean_charges_e": {"Ba": 1.26, "Pd": -0.97, "Al": 1.8}, "charges_of_unlike_sites_e": {"Pd1": -0.82, "Pd2": -1.01}, "mean_basin_volumes_Å3": {"Ba": 24.4, "Pd": 21.8, "Al": 7.1}}, "ground_state": {"method": "r²SCAN", "program": "our DFT code", "energy_above_hull_meV_per_atom": 71, "magnetic_order": "none"}, "run_times": {"this_property": ["Our DFT code, r²SCAN single point with Bader charges (8 atoms, 576 k-points): 25 s on 4 vCPUs (AMD EPYC)."]}}